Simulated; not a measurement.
{"material": "amorphous Si₉₃Sr₇ oxide", "family": "silicate, aluminate and oxynitride glasses", "design": {"Al": 0, "Mg": 0, "Sr": 7, "La": 0, "Y": 0, "Sc": 0, "Ta": 0, "Ti": 0, "nitrogen": 0}, "nominal_atomic_percent": {"Si": 31.74, "Sr": 2.39, "O": 65.87}, "method": "One small cell of this glass, which a learned potential quenched from the melt. r²SCAN in the DFT code relaxed the atoms without spin, in a cell whose volume the potential had set, and HSE06 was run on the result. A gap lies between a cell's highest filled and lowest empty levels at Γ, so tail and defect states count. The formation energy is from the elements' crystals and O₂ and N₂ molecules, with no correction. The quench is many orders of magnitude faster than any real melt's, and the glass has no hydrogen or pores, so a deposited film may be denser or lighter. This composition may crystallise or unmix when it is really melted.", "check_against_measurements": "None of these values has been checked against measurements.", "atoms_in_the_cell": {"O": 52, "Si": 25, "Sr": 2}, "shows_crystalline_order": false, "formation_energy_ev_per_atom": -2.931, "r2scan_gap_ev": 3.833, "hse06_gap_ev": 4.869, "relaxation": {"converged": true, "steps": 7, "energy_change_ev": -0.096, "largest_force_left_ev_per_angstrom": 0.058}, "structure_from_the_learned_potential": {"cubic_cell_side_angstrom": 10.635, "positions_angstrom": {"O": [[8.931, 0.407, 4.907], [4.073, 3.696, 3.867], [5.674, 3.758, 9.179], [2.907, 9.686, 2.234], [3.006, 3.429, 9.576], [7.936, 7.503, 8.23], [6.85, 1.768, 2.288], [0.879, 3.106, 7.865], [6.697, 5.863, 6.633], [2.212, 5.344, 8.007], [1.922, 6.591, 0.919], [0.9, 10.089, 4.059], [1.193, 1.059, 0.841], [8.051, 10.129, 8.528], [8.118, 8.994, 6.037], [2.322, 3.255, 5.723], [5.429, 10.288, 1.563], [4.487, 1.794, 5.755], [0.088, 6.973, 9.619], [10.076, 6.047, 1.373], [7.421, 9.955, 3.237], [7.848, 0.117, 0.52], [7.985, 4.792, 8.734], [4.127, 5.544, 1.911], [4.09, 10.352, 7.392], [5.066, 6.04, 4.503], [0.74, 4.571, 10.075], [4.33, 7.91, 1.149], [9.369, 5.891, 6.819], [9.982, 0.895, 9.651], [10.381, 1.54, 3.09], [7.42, 3.685, 0.52], [2.357, 1.434, 3.142], [0.913, 6.417, 5.235], [0.759, 9.391, 10.117], [3.515, 10.228, 4.775], [3.823, 6.364, 9.78], [10.226, 8.813, 7.781], [4.575, 1.417, 9.242], [6.115, 10.474, 5.477], [2.014, 0.642, 8.935], [2.158, 7.962, 8.323], [3.772, 9.818, 10.176], [4.245, 6.757, 7.099], [4.877, 2.862, 0.82], [0.945, 3.534, 2.001], [4.666, 4.26, 6.366], [6.259, 4.305, 2.706], [7.725, 2.049, 9.192], [10.413, 3.933, 5.536], [9.296, 5.875, 4.121], [0.473, 1.442, 5.765]], "Si": [[0.509, 5.987, 0.21], [0.657, 8.287, 8.907], [1.695, 4.086, 8.872], [4.853, 4.982, 3.258], [10.463, 0.692, 4.484], [6.93, 0.164, 1.9], [8.588, 8.869, 7.618], [5.166, 5.784, 6.147], [4.48, 2.891, 9.852], [2.466, 10.511, 3.573], [6.283, 3.124, 1.582], [7.598, 10.087, 4.904], [4.103, 9.492, 1.105], [3.561, 6.555, 0.756], [3.131, 6.639, 8.293], [3.879, 3.23, 5.409], [7.26, 3.578, 9.505], [0.832, 0.384, 10.054], [0.846, 2.957, 6.241], [4.564, 0.194, 5.886], [8.382, 0.622, 9.66], [3.59, 0.186, 8.892], [1.113, 1.996, 2.189], [10.195, 5.595, 5.435], [7.984, 5.992, 7.607]], "Sr": [[9.31, 4.121, 2.56], [0.426, 7.392, 3.162]]}}, "structure_relaxed_by_dft": {"cubic_cell_side_angstrom": 10.635, "positions_angstrom": {"O": [[8.961, 0.388, 4.9], [4.028, 3.729, 3.865], [5.68, 3.738, 9.152], [2.919, 9.697, 2.227], [3.006, 3.435, 9.559], [7.915, 7.496, 8.228], [6.807, 1.765, 2.291], [0.866, 3.116, 7.866], [6.69, 5.839, 6.629], [2.204, 5.352, 7.987], [1.928, 6.599, 0.889], [0.942, 10.085, 4.076], [1.231, 1.049, 0.85], [8.065, 10.118, 8.548], [8.1, 8.997, 6.046], [2.286, 3.274, 5.715], [5.434, 10.27, 1.53], [4.465, 1.818, 5.741], [0.083, 6.96, 9.618], [10.101, 6.015, 1.385], [7.396, 9.969, 3.253], [7.849, 0.144, 0.536], [7.983, 4.793, 8.745], [4.11, 5.539, 1.892], [4.083, 10.37, 7.381], [5.078, 6.034, 4.493], [0.75, 4.563, 10.081], [4.33, 7.899, 1.144], [9.362, 5.889, 6.825], [9.994, 0.894, 9.695], [10.413, 1.537, 3.089], [7.408, 3.66, 0.511], [2.374, 1.435, 3.161], [0.918, 6.406, 5.293], [0.764, 9.385, 10.104], [3.568, 10.223, 4.756], [3.831, 6.354, 9.76], [10.215, 8.786, 7.78], [4.579, 1.408, 9.242], [6.136, 10.528, 5.503], [2.016, 0.656, 8.938], [2.162, 7.961, 8.33], [3.745, 9.817, 10.169], [4.251, 6.773, 7.089], [4.867, 2.861, 0.798], [0.993, 3.54, 2.026], [4.616, 4.282, 6.367], [6.227, 4.299, 2.693], [7.744, 2.043, 9.184], [10.385, 3.924, 5.518], [9.309, 5.88, 4.135], [0.478, 1.439, 5.774]], "Si": [[0.51, 5.979, 0.212], [0.653, 8.271, 8.905], [1.69, 4.097, 8.864], [4.83, 4.988, 3.245], [10.495, 0.694, 4.481], [6.914, 0.17, 1.901], [8.58, 8.856, 7.63], [5.159, 5.783, 6.144], [4.479, 2.894, 9.835], [2.497, 10.515, 3.576], [6.266, 3.123, 1.569], [7.606, 10.109, 4.922], [4.096, 9.481, 1.089], [3.55, 6.551, 0.73], [3.132, 6.639, 8.275], [3.833, 3.254, 5.401], [7.26, 3.569, 9.494], [0.849, 0.374, 10.069], [0.814, 2.963, 6.242], [4.572, 0.226, 5.884], [8.397, 0.622, 9.669], [3.584, 0.192, 8.887], [1.147, 2.007, 2.198], [10.198, 5.597, 5.445], [7.981, 5.984, 7.606]], "Sr": [[9.34, 4.127, 2.591], [0.421, 7.354, 3.223]]}}, "run_times": ["a learned potential's quench at 7 K/ps in LAMMPS, 4 melts to a run, 4 runs (399 to 401 atoms): 3,899 to 3,991 s each on 4 vCPUs (AMD EPYC).", "a learned potential's quench of 6 small cells in LAMMPS (79 atoms): 192 s on 4 vCPUs (AMD EPYC).", "r²SCAN relaxation, 6 runs (79 atoms): 38 to 92 s each on 16 vCPUs (AMD EPYC, Intel Xeon).", "r²SCAN single point, 6 runs (79 atoms): 9 to 15 s each on 16 vCPUs (Intel Xeon).", "HSE06 single point, 6 runs (79 atoms): 19 to 37 s each on 16 vCPUs (Intel Xeon)."]}